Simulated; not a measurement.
{"property": "local vibrational modes of a defect", "host": "crystalline InGaZnO₄, with Ga and Zn ordered in rows", "formula": "InGaZnO4", "defect": "Li on a site of Zn", "symbol": "Li_Zn", "charge": "-1", "space_group_of_the_host": "P2/m", "series": ["Local modes of an atom on a site of Zn in crystalline InGaZnO₄, with Ga and Zn ordered in rows", "Local modes of Li_Zn in crystalline InGaZnO₄, with Ga and Zn ordered in rows, by charge", "Local modes of Li_Zn(-1) across hosts"], "method": "Every value is calculated by DFT, and not measured, in the plane-wave PAW program VASP 6.6.1, and is in the meta-GGA r²SCAN unless it's under another method's name. The cell has 84 sites, on the lattice of r²SCAN in our DFT code, with one mean-value k-point, a cutoff of 500 eV and the PAW files Ga_d_GW, In_d, Li_sv_GW, O_GW_new and Zn_GW. Its charge has a uniform background, and its forces no correction for that. Each run began with a rough one in PBEsol, from neutral atoms, whose mismatch in charge can set off a BRMIX warning there. The form and spin that it starts from were the lowest at this charge in HSE06, in a search of many sites, shapes and spins in our DFT code, on an earlier build, in which this charge is stable for some Fermi levels. That leaves out states whose carrier spreads into the host's bands. Such a search misses a lower form in about 4% of cases. r²SCAN relaxed that start, and moved the light atom (Li#1) by ±0.02 Å along three axes. The other force constants began as the perfect supercell's in r²SCAN, with guessed springs for new bonds. Those that a local mode needs were then calculated, by further moves along it, until at least 95% of it lay along calculated moves. That analysis is by our own code. To compare methods, the screened hybrid HSE06 and the GGAs PBEsol and RPBE were each set to relax the defect in that cell, and to move one light atom there along its stiffest axis. All keep that one lattice. Each method's own would change its values. There is no dispersion term, spin–orbit coupling, temperature or zero-point expansion of the lattice.", "lab_check": "For modes of heavier atoms, r²SCAN passed a check against 45 measured lines in semiconductors, with none in an oxide. It found no mode for one. Its harmonic values of the rest were 2.0% off on average and 9% at worst, and its changes between defects in one host were 8% off, with the right sign in 269 of the 270 that were over 3%. HSE06 was about 2% off, and PBEsol and RPBE 3 to 4% too low. Over both H and heavier atoms, 45 isotope shifts were 4.6% off. Most of the measured lines were read in abstracts, reviews and tables, and no mode in a gap of the host's bands was among them.", "known_error": "In 95 defects in oxides, nitrides and other crystals with wide gaps, a cell of about twice this size changed local modes by 0.5% on average and 2.6% at most, but for one that relaxed otherwise. A 2×2×2 k-mesh changed those of about 120 defects by 0.2% on average and 3% at most. Harder PAW files at 950 eV changed 115 defects' modes by 0.5% on average and 7% at most. Moving every atom changed three defects' by at most 0.2%. A mode near a band's edge can count as local in one cell and not in another, and one can be missed if it's weakly localised, above all in a gap, or if it lies mostly on a displaced neighbour. Under 1,000 cm⁻¹ HSE06's values, which come from its forces, are now and then rough. ", "definitions": "A local mode here lies outside the perfect crystal's phonon bands (over 1% above their top, or in a gap and 2.5% clear of them), and has at least 30% of its kinetic energy on the light atoms and their neighbours. The defect's other atoms may have modes of their own, which are given apart, and only where they were calculated and lie over 2% above the bands. The point group is that of the atoms within about 3 Å of the defect, to 0.05 Å. Modes that it makes degenerate are given as one, at their mean, since the cell's shape and its k-points can split them, and can lower the point group too. Wavenumbers are harmonic unless they're called anharmonic, and are for each element's commonest isotope. Whether a mode shows in infrared absorption or Raman scattering isn't calculated. A light atom's force constants and own wavenumbers are with every other atom held, along its three principal axes, and aren't lines of a spectrum. Its quartiles are those of the wavenumbers among which its kinetic energy along that axis is shared once all atoms move. Inside the host's bands these are rough, since they rest mostly on the perfect crystal's force constants, and are no sharp lines. A small v is a vacancy.", "structure_in_r²SCAN": {"shape": "One Li lies on a 5-fold site of Zn, with 5 O at 1.95 to 2.44 Å.", "point_group": "Cs", "atoms_Å": {"Li#1": "0.000 0.000 0.000", "O#2": "-0.030 -0.010 -1.951", "O#3": "0.067 1.929 0.431", "O#4": "1.703 -0.913 0.434", "O#5": "-1.722 -0.996 0.305"}, "largest_force_left_eV/Å": 0.01}, "electrons_in_r²SCAN": {"net_spin_μB": 0, "least_gap_within_one_spin_at_the_k_point_eV": 2.93, "energies_of_other_net_spins_above_it_unrelaxed_eV": {"2 μB": 2.94}}, "top_of_the_host's_phonon_bands_in_r²SCAN": "697 cm⁻¹, from the force constants of a perfect cell of 168 sites. Those lack the long-range field of the longest longitudinal optical waves, which may lie higher, or in a gap. Without that field a gap among the optical bands can also close, and a mode in it then isn't listed.", "local_modes": "In r²SCAN none was found about Li#1, whose motion is shared among the host's own modes, or only weakly localised.", "light_atoms_in_r²SCAN": [{"atom": "Li#1", "neighbours_Å": {"O#2": 1.951, "O#3": 1.978, "O#4": 1.98, "O#5": 2.013}, "principal_axes": [{"axis": "-0.37 0.93 0.02", "force_constant_eV/Å²": 5.03, "own_wavenumber_cm⁻¹": 441, "quartiles_cm⁻¹": [390, 460, 460]}, {"axis": "0.92 0.36 0.17", "force_constant_eV/Å²": 4.74, "own_wavenumber_cm⁻¹": 428, "quartiles_cm⁻¹": [410, 410, 460]}, {"axis": "-0.15 -0.08 0.98", "force_constant_eV/Å²": 3.92, "own_wavenumber_cm⁻¹": 390, "quartiles_cm⁻¹": [360, 400, 410]}]}], "own_wavenumber_of_Li#1_along_its_stiffest_axis": {"by_method_cm⁻¹": {"r²SCAN": 441, "HSE06": 423, "PBEsol": 427, "RPBE": 474}, "methods'_range_as_%_of_their_mean": 11.5}, "bonds_by_method_Å": {"mean from Li#1 to O#2, O#3, O#4 and O#5": {"r²SCAN": 1.981, "HSE06": 1.99, "PBEsol": 1.98, "RPBE": 1.944}}, "host_crystal": {"primitive_cell_Å": ["6.6346 0.0248 0.0275", "-1.6479 2.8543 0.0000", "1.6985 0.9806 8.6074"], "supercell_matrices": {"84 sites": [[1, 2, -1], [0, -2, -1], [-1, 2, 0]]}}, "run_times": ["r²SCAN relaxation, force constants and local modes, in VASP, in the small cell (84 atoms): 2,100 s on 16 vCPUs (Intel Xeon).", "HSE06 relaxation and displacements, in VASP, in the small cell (84 atoms): 2,717 s on 32 vCPUs (AMD EPYC).", "PBEsol relaxation and displacements, in VASP, in the small cell (84 atoms): 401 s on 16 vCPUs (AMD EPYC).", "RPBE relaxation and displacements, in VASP, in the small cell (84 atoms): 775 s on 16 vCPUs (AMD EPYC).", "r²SCAN single point at another spin, in VASP, in the small cell (84 atoms): 619 s on 16 vCPUs (Intel Xeon)."]}